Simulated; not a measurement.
{"formula": "Lu6SeO12", "space_group": "R-3", "property": "Bader charges", "method": {"name": "r²SCAN, with Bader's analysis of the density", "program": "our DFT code", "known_error": "In our tests on over 100 crystals, our DFT code's and VASP's mean charges of an element differed by 0.01 e in the median, and by about 0.3 e at most, in perchlorates, where our DFT code's match a calculation with all the electrons."}, "notes": ["Sites are numbered by element in the order of the structure's list, and are given only where an element's atoms differ by 0.05 e or more.", "A Bader charge is not an oxidation state: in a salt it's usually smaller, and in an alloy it also counts how the atoms share the space.", "Our own script averages the atoms' charges, and gives any maximum of the density on a bond between two like atoms of a non-metal or metalloid to those atoms.", "The remaining notes are on the crystal's structure and ground state.", "The gap in r²SCAN is typically 20 to 30% too narrow, by our tests."], "structure": {"cell": {"a": 9.487, "c": 9.09}, "sites": [["Lu", "18f", 0.044, 0.2558, 0.644], ["Se", "3a", 0, 0, 0], ["O", "18f", 0.0327, 0.2249, 0.4017], ["O", "18f", 0.0429, 0.1801, 0.8908]], "relaxed_in": "r²SCAN", "starting_structure": "a guess, made by putting other elements into another crystal's structure, and relaxing or resizing it with learned potentials"}, "values": {"mean_charges_e": {"Lu": 2.21, "Se": 2.81, "O": -1.34}, "charges_of_unlike_sites_e": {"O1": -1.43, "O2": -1.25}, "mean_basin_volumes_Å3": {"Lu": 11.8, "Se": 6.8, "O": 13.2}}, "ground_state": {"method": "r²SCAN", "program": "our DFT code", "energy_above_hull_meV_per_atom": 0, "magnetic_order": "none"}, "run_times": {"this_property": ["Our DFT code, r²SCAN single point with Bader charges (19 atoms, 160 k-points): 78 s on 4 vCPUs (Intel Xeon)."]}}